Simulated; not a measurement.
{"property": "wetting of a surface by a metal: the energies of its first pseudomorphic layers", "metal": "Nb", "substrate": "Ag(111)", "series": ["Whole layers on Ag(111), by the metal", "Whole layers of Nb, by the substrate"], "slab": "The slab was cut from the bulk crystal, and its lowest 2 atoms are held. Its cell has 8 atoms.", "method": "Plane-wave PAW DFT, with a dipole correction, a 17×17 k-mesh and 0.15 eV of Gaussian smearing, from which the energies are extrapolated to none. r²SCAN+rVV10 (cutoff 450 eV) chose the structures. PBEsol (420 eV), rev-vdW-DF2 (420 eV) and RPBE (420 eV) relaxed those again wherever they give a value, with no wider search. Each of these has its own lattice constant. In the DFT code each final energy had a search for lower electronic states with collinear spins, which doesn't try every magnetic order. There is no spin–orbit, zero-point or thermal term, and no vibrations were calculated. The free atom is in each method's lowest state, which needn't be the real atom's.", "search": "Each layer has one atom in the face's smallest cell. It was relaxed from each deep hollow of the best stack so far. Each method then relaxed the best again from a shifted start with no symmetry, while the other places may be saddles. The buried layer began as the first, with its atom and the substrate's top one swapped. The face's smallest cell allows nothing with a longer period, such as a slightly denser or looser layer, a dislocation, a ripple, or an alloy or antiferromagnetic order within a layer, any of which could lie lower. The clean face is unreconstructed too, which favours wetting where the real one reconstructs.", "definitions": "A layer's energy is the best stack's with it less the best without it, for each atom, over the unstrained bulk metal. If the first is negative, a whole layer is lower than large islands on this bare surface, so the metal wets it in equilibrium. If it's positive, this pseudomorphic layer alone doesn't wet.", "known_errors": "This method missed our own mark against measurements. In r²SCAN+rVV10 the first layer's sign gave the observed growth in 29 of 35 pairs, and wrongly said 'wets' in 1 and 'does not wet' in 5, while guessing that metals alone are wetted gets 29. Most of the latter misses are cobalt's. Real growth needn't be in equilibrium, and no nitride or carbide was among those pairs. On twelve of their own faces, metals' layers, which should be zero, were within 0.04 eV of it (about 1% of their cohesive energies). The smallest cell can hold a layer that isn't stable. Growing a stack layer by layer can miss a lower one. ", "doubts": ["Some of these results are doubtful; see the notes after them."], "layers'_energies_over_the_bulk_metal_eV": {"layer 1": {"r²SCAN+rVV10": 1.17, "PBEsol": 1.12, "rev-vdW-DF2": 1.17, "RPBE": 1.28}, "layer 2": {"r²SCAN+rVV10": -0.07, "PBEsol": -0.06, "rev-vdW-DF2": -0.1, "RPBE": -0.18}, "layer 3": {"r²SCAN+rVV10": 0.13, "PBEsol": 0.14, "rev-vdW-DF2": 0.12, "RPBE": 0.11}}, "agreement_on_the_sign": {"layer 1": "all 4 methods agree", "layer 2": "all 4 methods agree", "layer 3": "all 4 methods agree"}, "first_layer's_change_of_the_surface_energy_J_per_m2": {"r²SCAN+rVV10": 2.61, "PBEsol": 2.51, "rev-vdW-DF2": 2.55, "RPBE": 2.67}, "first_layer's_binding_against_free_atoms_eV": {"r²SCAN+rVV10": 5.59, "PBEsol": 6.59, "rev-vdW-DF2": 6.18, "RPBE": 5.11}, "first_layer_buried_under_the_substrate's_top_layer_over_lying_on_it_eV": {"r²SCAN+rVV10": -0.49, "PBEsol": -0.54, "rev-vdW-DF2": -0.57, "RPBE": -0.62}, "free_atom's_unpaired_electrons": {"r²SCAN+rVV10": 5.0, "PBEsol": 5.0, "rev-vdW-DF2": 5.0, "RPBE": 5.0}, "bulk_metal_cohesive_energy_eV": {"r²SCAN+rVV10": 6.76, "PBEsol": 7.7, "rev-vdW-DF2": 7.34, "RPBE": 6.39}, "in_r²SCAN+rVV10": {"surface_cell_ang": [[2.883, 0.0], [1.441, 2.497]], "bulk_metal": "bcc, with a = 3.294 Å", "principal_strains_of_the_layers_percent": {"against its own bcc (110)": [7.2, -12.5], "against fcc (111) at the same volume per atom": [-1.8, -1.8]}, "clean_slab": {"work_function_eV": 4.48}, "with 1 layer": {"neighbours_beneath_from_the_first_layer_up": ["3 Ag at 2.96 Å, and straight above Ag at a depth of 7.18 Å"], "top_layer's_other_places_over_this_one_eV": {"3 Ag at 2.96 Å, and straight above Ag at a depth of 4.83 Å": 0.0}, "bader_charges_from_the_first_layer_up_e": [0.24], "Hirshfeld_moments_from_the_first_layer_up_muB": [0.36], "top_layer's_d_band_centre_within_-10_to_8_eV_of_the_Fermi_level_eV": 0.64, "work_function_eV": 5.01, "atoms_ang": ["Ag 1.441 0.832 2.000", "Ag 2.883 1.664 4.354", "Ag 0.000 0.000 6.706", "Ag 1.442 0.832 9.065", "Ag 2.883 1.665 11.420", "Ag 0.000 0.000 13.777", "Ag 1.442 0.832 16.138", "Ag 2.883 1.665 18.507", "Nb 4.325 2.497 20.954"]}, "with 2 layers": {"neighbours_beneath_from_the_first_layer_up": ["2 Ag at 2.96 Å and 1 Ag at 2.99 Å, and straight above Ag at a depth of 7.18 Å", "2 Nb at 2.78 Å"], "bader_charges_from_the_first_layer_up_e": [0.27, -0.03], "Hirshfeld_moments_from_the_first_layer_up_muB": [0.0, 0.0], "top_layer's_d_band_centre_within_-10_to_8_eV_of_the_Fermi_level_eV": 0.86, "work_function_eV": 4.71, "atoms_ang": ["Ag 1.441 0.832 2.000", "Ag 2.883 1.664 4.354", "Ag -0.003 0.002 6.706", "Ag 1.437 0.835 9.063", "Ag 2.876 1.669 11.418", "Ag -0.008 0.006 13.777", "Ag 1.433 0.838 16.134", "Ag 2.885 1.664 18.501", "Nb 4.294 2.516 20.957", "Nb 7.884 3.770 23.330"]}, "with 3 layers": {"neighbours_beneath_from_the_first_layer_up": ["1 Ag at 2.94 Å, 1 Ag at 2.95 Å and 1 Ag at 3.01 Å, and straight above Ag at a depth of 7.18 Å", "2 Nb at 2.84 Å", "2 Nb at 2.78 Å, and straight above Nb at a depth of 4.82 Å"], "bader_charges_from_the_first_layer_up_e": [0.21, 0.1, -0.07], "Hirshfeld_moments_from_the_first_layer_up_muB": [0.0, 0.0, 0.0], "top_layer's_d_band_centre_within_-10_to_8_eV_of_the_Fermi_level_eV": 0.89, "work_function_eV": 4.8, "atoms_ang": ["Ag 1.441 0.832 2.000", "Ag 2.883 1.664 4.354", "Ag 0.001 0.001 6.706", "Ag 1.444 0.834 9.062", "Ag 2.888 1.666 11.417", "Ag 0.006 0.002 13.776", "Ag 1.448 0.836 16.135", "Ag 2.897 1.665 18.503", "Nb 4.274 2.534 20.956", "Nb 7.864 3.790 23.400", "Nb 8.582 5.040 25.775"]}, "with the buried layer": {"top_atoms_ang": ["Ag 0.000 0.007 13.793", "Ag 1.441 0.841 16.162", "Nb 2.882 1.675 18.598", "Ag 5.765 3.340 21.008"]}}, "notes_on_the_results": {"doubts": ["The program questioned the state or energy of the free atom in PBEsol (fractionally_occupied_shell) and the free atom in rev-vdW-DF2 (fractionally_occupied_shell)."]}, "run_times": ["r²SCAN+rVV10 relaxation of a bulk metal in the DFT code, 2 runs (1 atoms): 8 to 10 s each on 8 vCPUs (AMD EPYC).", "r²SCAN+rVV10 relaxation of a clean slab (8 atoms): 63 s on 16 vCPUs (AMD EPYC).", "r²SCAN+rVV10 relaxation of whole layers, with the search for lower states, in the DFT code, 8 runs (9 to 11 atoms): 269 to 977 s each on 8 vCPUs (AMD EPYC, Intel Xeon).", "r²SCAN+rVV10 relaxation of whole layers from a shifted start, with no symmetry, in the DFT code, 4 runs (9 to 11 atoms): 74 to 150 s each on 8 vCPUs (AMD EPYC).", "PBEsol relaxation of a bulk metal in the DFT code, 2 runs (1 atoms): 8 s each on 8 vCPUs (AMD EPYC).", "PBEsol relaxation of a clean slab (8 atoms): 5 s on 16 vCPUs (AMD EPYC).", "PBEsol relaxation of whole layers, with the search for lower states, in the DFT code, 4 runs (9 to 11 atoms): 117 to 206 s each on 8 vCPUs (AMD EPYC).", "PBEsol relaxation of whole layers from a shifted start, with no symmetry, in the DFT code, 4 runs (9 to 11 atoms): 48 to 216 s each on 8 vCPUs (AMD EPYC).", "rev-vdW-DF2 relaxation of a bulk metal in the DFT code, 2 runs (1 atoms): 6 to 9 s each on 8 vCPUs (AMD EPYC).", "rev-vdW-DF2 relaxation of a clean slab (8 atoms): 5 s on 16 vCPUs (AMD EPYC).", "rev-vdW-DF2 relaxation of whole layers, with the search for lower states, in the DFT code, 4 runs (9 to 11 atoms): 145 to 257 s each on 8 vCPUs (AMD EPYC, Intel Xeon).", "rev-vdW-DF2 relaxation of whole layers from a shifted start, with no symmetry, in the DFT code, 4 runs (9 to 11 atoms): 46 to 99 s each on 8 vCPUs (AMD EPYC).", "RPBE relaxation of a bulk metal in the DFT code, 2 runs (1 atoms): 8 s each on 8 vCPUs (AMD EPYC).", "RPBE relaxation of a clean slab (8 atoms): 5 s on 16 vCPUs (AMD EPYC).", "RPBE relaxation of whole layers, with the search for lower states, in the DFT code, 4 runs (9 to 11 atoms): 156 to 295 s each on 8 vCPUs (AMD EPYC).", "RPBE relaxation of whole layers from a shifted start, with no symmetry, in the DFT code, 4 runs (9 to 11 atoms): 49 to 111 s each on 8 vCPUs (AMD EPYC, Intel Xeon).", "r²SCAN+rVV10 single point of a clean slab, with the search for lower states, in the DFT code (8 atoms): 64 s on 16 vCPUs (AMD EPYC).", "r²SCAN+rVV10 states of a free atom in the DFT code (1 atoms): 89 s on 8 vCPUs (AMD EPYC).", "PBEsol single point of a clean slab, with the search for lower states, in the DFT code (8 atoms): 34 s on 16 vCPUs (AMD EPYC).", "PBEsol states of a free atom in the DFT code (1 atoms): 28 s on 8 vCPUs (AMD EPYC).", "rev-vdW-DF2 single point of a clean slab, with the search for lower states, in the DFT code (8 atoms): 40 s on 16 vCPUs (AMD EPYC).", "rev-vdW-DF2 states of a free atom in the DFT code (1 atoms): 267 s on 8 vCPUs (AMD EPYC).", "RPBE single point of a clean slab, with the search for lower states, in the DFT code (8 atoms): 42 s on 16 vCPUs (AMD EPYC).", "RPBE states of a free atom in the DFT code (1 atoms): 17 s on 8 vCPUs (AMD EPYC)."]}